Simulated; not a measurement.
{"material": "amorphous Si₆₁Mg₂₉Ti₁₀ oxynitride with 31% N", "family": "silicate, aluminate and oxynitride glasses", "design": {"Al": 0, "Mg": 29, "Sr": 0, "La": 0, "Y": 0, "Sc": 0, "Ta": 0, "Ti": 10, "nitrogen": 31}, "nominal_atomic_percent": {"Si": 24.59, "Mg": 11.69, "Ti": 4.03, "O": 41.18, "N": 18.5}, "method": "One small cell of this glass, which a learned potential quenched from the melt. r²SCAN in the DFT code relaxed the atoms without spin, in a cell whose volume the potential had set, and HSE06 was run on the result. A gap lies between a cell's highest filled and lowest empty levels at Γ, so tail and defect states count. The formation energy is from the elements' crystals and O₂ and N₂ molecules, with no correction. The quench is many orders of magnitude faster than any real melt's, and the glass has no hydrogen or pores, so a deposited film may be denser or lighter. This composition may crystallise, unmix or lose nitrogen when it is really melted.", "check_against_measurements": "None of these values has been checked against measurements.", "atoms_in_the_cell": {"Mg": 9, "N": 14, "O": 32, "Si": 19, "Ti": 3}, "shows_crystalline_order": false, "formation_energy_ev_per_atom": -2.312, "r2scan_gap_ev": 2.314, "hse06_gap_ev": 3.503, "relaxation": {"converged": true, "steps": 8, "energy_change_ev": -0.151, "largest_force_left_ev_per_angstrom": 0.031}, "structure_from_the_learned_potential": {"cubic_cell_side_angstrom": 9.865, "positions_angstrom": {"Mg": [[4.088, 2.827, 7.647], [7.803, 2.256, 7.636], [1.023, 4.602, 2.652], [8.358, 9.076, 9.8], [3.579, 6.943, 2.31], [1.48, 2.619, 9.818], [3.93, 7.215, 7.314], [0.136, 8.023, 2.701], [5.856, 9.353, 7.505]], "N": [[2.081, 1.143, 1.373], [9.516, 8.256, 8.077], [5.343, 5.331, 9.518], [2.279, 7.256, 8.437], [1.994, 7.96, 1.387], [1.321, 4.982, 5.967], [6.25, 2.132, 3.055], [4.748, 3.864, 4.569], [5.494, 7.462, 1.577], [8.044, 4.416, 9.0], [1.257, 0.478, 4.094], [0.6, 7.63, 4.721], [8.57, 1.757, 3.546], [6.316, 6.403, 4.592]], "O": [[8.036, 7.46, 2.65], [7.673, 0.257, 8.104], [4.221, 5.677, 6.116], [1.916, 9.169, 6.579], [4.4, 3.779, 1.824], [7.176, 9.77, 1.591], [7.955, 2.241, 0.81], [4.848, 8.446, 6.053], [2.902, 5.637, 0.79], [1.589, 9.805, 9.076], [5.92, 2.851, 8.341], [9.398, 9.865, 5.909], [3.71, 1.718, 3.453], [0.218, 3.763, 1.056], [3.293, 3.42, 9.311], [7.299, 8.372, 6.289], [1.336, 2.821, 3.445], [8.997, 6.065, 6.648], [6.227, 8.941, 3.847], [7.719, 4.699, 1.856], [6.405, 4.938, 6.95], [6.979, 1.816, 5.914], [9.493, 5.433, 3.92], [5.183, 7.993, 8.702], [0.047, 2.593, 5.703], [2.634, 5.541, 3.485], [9.733, 9.391, 1.237], [2.703, 2.972, 6.321], [7.257, 4.12, 4.648], [0.612, 3.047, 8.109], [7.472, 7.181, 9.464], [0.341, 6.176, 9.864]], "Si": [[0.919, 9.157, 5.284], [2.223, 1.41, 2.981], [8.508, 3.825, 0.694], [7.222, 2.448, 4.479], [8.527, 9.142, 7.042], [1.464, 9.546, 0.855], [0.209, 1.864, 4.273], [6.405, 4.408, 8.492], [5.833, 7.017, 9.833], [6.114, 7.995, 5.165], [0.196, 6.117, 5.385], [1.357, 8.584, 8.013], [5.763, 4.991, 5.424], [7.526, 1.451, 2.174], [6.659, 8.367, 2.389], [4.032, 4.477, 0.401], [1.137, 3.411, 6.651], [4.774, 2.907, 3.167], [1.867, 6.785, 0.113]], "Ti": [[8.916, 6.262, 8.516], [3.034, 4.726, 5.061], [7.713, 5.657, 3.397]]}}, "structure_relaxed_by_dft": {"cubic_cell_side_angstrom": 9.865, "positions_angstrom": {"Mg": [[4.104, 2.937, 7.582], [7.826, 2.245, 7.592], [1.048, 4.593, 2.649], [8.372, 9.086, 9.79], [3.557, 6.93, 2.325], [1.503, 2.567, 9.791], [3.923, 7.222, 7.316], [0.126, 8.054, 2.729], [5.893, 9.291, 7.524]], "N": [[2.086, 1.137, 1.387], [9.529, 8.267, 8.07], [5.345, 5.304, 9.515], [2.291, 7.266, 8.44], [1.97, 7.957, 1.387], [1.311, 4.974, 5.977], [6.249, 2.158, 3.051], [4.752, 3.856, 4.605], [5.493, 7.454, 1.577], [8.051, 4.417, 9.006], [1.249, 0.477, 4.095], [0.607, 7.648, 4.749], [8.561, 1.768, 3.531], [6.306, 6.408, 4.592]], "O": [[8.029, 7.475, 2.677], [7.675, 0.249, 8.091], [4.214, 5.69, 6.131], [1.94, 9.175, 6.596], [4.363, 3.759, 1.834], [7.158, 9.77, 1.596], [7.958, 2.242, 0.804], [4.852, 8.443, 6.057], [2.889, 5.616, 0.785], [1.581, 9.823, 9.089], [5.921, 2.83, 8.334], [9.414, 0.038, 5.92], [3.711, 1.708, 3.487], [0.241, 3.749, 1.04], [3.288, 3.416, 9.283], [7.304, 8.385, 6.277], [1.328, 2.808, 3.439], [8.984, 6.073, 6.655], [6.194, 8.952, 3.846], [7.751, 4.687, 1.861], [6.395, 4.911, 6.953], [6.981, 1.839, 5.889], [9.502, 5.466, 3.913], [5.176, 7.954, 8.708], [0.013, 2.624, 5.672], [2.621, 5.554, 3.503], [9.728, 9.396, 1.243], [2.679, 2.972, 6.311], [7.268, 4.139, 4.627], [0.592, 2.96, 8.093], [7.473, 7.183, 9.473], [0.331, 6.188, 9.821]], "Si": [[0.934, 9.179, 5.308], [2.228, 1.418, 2.993], [8.527, 3.812, 0.693], [7.228, 2.465, 4.455], [8.537, 9.143, 7.026], [1.455, 9.554, 0.859], [0.193, 1.858, 4.266], [6.412, 4.376, 8.496], [5.836, 6.99, 9.841], [6.114, 7.993, 5.157], [0.21, 6.134, 5.405], [1.371, 8.595, 8.024], [5.773, 4.992, 5.415], [7.516, 1.454, 2.171], [6.646, 8.368, 2.398], [4.026, 4.454, 0.401], [1.119, 3.397, 6.648], [4.763, 2.909, 3.196], [1.88, 6.789, 0.111]], "Ti": [[8.918, 6.263, 8.507], [3.035, 4.749, 5.095], [7.737, 5.644, 3.396]]}}, "run_times": ["a learned potential's quench at 7 K/ps in LAMMPS, 4 melts to a run, 4 runs (399 to 402 atoms): 4,578 to 5,306 s each on 4 vCPUs (AMD EPYC).", "a learned potential's quench of 6 small cells in LAMMPS (77 atoms): 271 s on 4 vCPUs (AMD EPYC).", "r²SCAN relaxation, 6 runs (77 to 82 atoms): 26 to 99 s each on 16 vCPUs (AMD EPYC, Intel Xeon).", "r²SCAN single point, 6 runs (77 to 82 atoms): 6 to 14 s each on 16 vCPUs (AMD EPYC, Intel Xeon).", "HSE06 single point, 6 runs (77 to 82 atoms): 15 to 25 s each on 16 vCPUs (AMD EPYC, Intel Xeon)."]}